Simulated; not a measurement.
{"formula": "Au4In3Ge", "space_group": "Pmm2", "property": "Bader charges", "method": {"name": "r²SCAN, with Bader's analysis of the density", "program": "our DFT code", "known_error": "In our tests on over 100 crystals, our DFT code's and VASP's mean charges of an element differed by 0.01 e in the median, and by about 0.3 e at most, in perchlorates, where our DFT code's match a calculation with all the electrons."}, "notes": ["Sites are numbered by element in the order of the structure's list, and are given only where an element's atoms differ by 0.05 e or more.", "A Bader charge is not an oxidation state: in a salt it's usually smaller, and in an alloy it also counts how the atoms share the space.", "Our own script averages the atoms' charges, and gives any maximum of the density on a bond between two like atoms of a non-metal or metalloid to those atoms.", "Electrons between the atoms, as in an electride, count as an atom's unless the density has a maximum there.", "The values leave out spin–orbit coupling."], "values": {"mean_charges_e": {"Au": -0.69, "In": 0.78, "Ge": 0.43}, "charges_of_unlike_sites_e": {"Au1": -0.58, "Au2": -0.71, "Au3": -0.79, "Au4": -0.71}, "mean_basin_volumes_Å3": {"Au": 22.9, "In": 18.2, "Ge": 17.8}}, "structure": {"cell": {"a": 3.675, "b": 4.216, "c": 10.58}, "sites": [["Au", "1a", 0, 0, 0], ["Au", "1b", 0, 0.5, 0.1846], ["Au", "1c", 0.5, 0, 0.5088], ["Au", "1d", 0.5, 0.5, 0.6975], ["In", "1a", 0, 0, 0.7423], ["In", "1b", 0, 0.5, 0.4496], ["In", "1c", 0.5, 0, 0.2419], ["Ge", "1d", 0.5, 0.5, 0.9504]], "relaxed_in": "r²SCAN", "starting_structure": "a guess, made by putting other elements into another crystal's structure, and relaxing or resizing it with learned potentials"}, "ground_state": {"method": "r²SCAN", "program": "our DFT code", "energy_above_hull_meV_per_atom": 57, "magnetic_order": "none"}, "run_times": {"this_property": ["Our DFT code, r²SCAN single point with Bader charges (8 atoms, 540 k-points): 42 s on 4 vCPUs (AMD EPYC)."]}}